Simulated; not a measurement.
{"film": "amorphous In–Ga–Zn oxide (In:Ga:Zn = 3:1:1)", "defect": "one H in an oxygen vacancy", "series": "Single H atoms in oxygen vacancies in amorphous In–Ga–Zn oxide (In:Ga:Zn = 3:1:1), from site to site", "method": "Plane-wave PAW DFT in our DFT code, at the one k-point (¼, ¼, ¼) and at the film's own fixed lattice. r²SCAN found the structures, with the middle of a smooth cutoff at 330 eV in the searches and then at 540 eV. HSE06, DD-PBE0 and HISS are single points at those structures, at 510 eV. DD-PBE0 has 1/ε∞ = 0.26 of exact exchange, by the film's calculated ε∞, and HISS is a double range-separated hybrid. An even number of electrons was relaxed without spin, and then tested for a lower magnetic state in r²SCAN, but in the hybrids only at saddles with a narrow gap. \"HSE06, relaxed\" is no single point, but has each structure converged again in HSE06. At each charge DFT relaxed starting structures about the site, and for a full shell that stayed there a learned potential proposed more. The lowest form at the site was taken, which needn't be the lowest in the cell. Where hops were searched, it then settled, step by step, into any lower minimum that it reaches with its electrons kept, either over less than 0.2 eV or, if that minimum is no hop away, by a way no higher than its lowest hop. Values are for the settled form unless they say otherwise. Only forms with the H on metal were searched, and a hydroxyl beside trapped electrons may lie lower. Further electrons count as the defect's if a metal within 4.2 Å of the H has a good share of them, so their trap may be a new bond beside it. Some starts at −1 moved metals or an O by 1 to 3 Å to make room for one, and how fast such a form arises is unknown. The learned potential followed up only the first round of those starts, and only where that gave a new or lower form. A hop moves an O or H by over 1.5 Å to another site, or changes what an H is bonded to. It keeps any trapped electrons at every minimum and saddle on its way, and in r²SCAN has a barrier back of at least 0.15 eV. Its barrier is r²SCAN's highest saddle over the start, with no zero-point energy or correction for images. Where it has several, those within 0.1 eV of that one were tested too, and some lower ones, as where its prefactor is large. Its rate adds the waiting time over any of them that lengthens the wait by a quarter or more in some method. An untested one may still be the slowest. A rate is along that one way, and counts no time in any minimum but the start. A hop's end may fall further. A single hop may be undone, so these aren't the activation energies of diffusion. Climbing-image nudged elastic bands (NEBs) ran towards the likeliest neighbouring minima. A saddle was sought at each hump, and any that converged was relaxed down both sides, until saddles, or NEBs with no hump, joined the two ends, or a few rounds had run. The lowest hops found are given, with each sort of end in turn. Rates are from harmonic transition-state theory with quantum modes and no thermal expansion, times Skodje and Truhlar's tunnelling factor for a parabolic barrier. A prefactor is one saddle's rate divided by exp(−barrier/kT), so it includes the zero-point energy, which the barrier leaves out. Every method's rate has r²SCAN's prefactor, in which any other mode within 15 cm⁻¹ of zero counts as 15. The modes are the whole cell's, at the lower cutoff. Structures and charges are r²SCAN's. In, Ga and Zn count as bonded to O within 2.65, 2.35 and 2.5 Å, and to H within 2.45, 2.2 and 2.25. A bond to O is broken or made if it passes that by 0.15 Å on both sides. Coordinates are in Å from the O, the vacant site, the H or the middle of two H.", "film's_making": "The film is modelled by 8 cubic, periodic and stoichiometric cells of 168 atoms, with no surface and no hydrogen of their own. A learned potential cooled each from a melt, at 10 K/ps from 1,900 to 700 K, at no pressure. r²SCAN relaxed the cells to zero pressure, though a cube keeps a shear stress of about 1 GPa, and aged them: it put a vacancy (neutral, and +2) or a proton at each O, or a hydride beside each metal atom, relaxed, undid that and relaxed again, and kept any form that was over 0.04 eV lower with no O–O or metal–metal bond. A wider search can still find lower ones. A sputtered or ALD film isn't made so, and its structure may differ.", "known_errors": "At 34 sites r²SCAN's search was repeated with twice the effort and another seed. Of their 50 lowest barriers, 37 stayed within 0.05 eV. The rest moved by a median of 24%, and three several-fold, mostly as the defect began in another form. At the full cutoff and with opposite finite differences, 12 hops' r²SCAN prefactors moved by 0.08 of a decade (root mean square; 20%), but the harmonic approximation itself wasn't tested. Converged again in cells eight times as large, in r²SCAN at the lower cutoff, 61 barriers moved by 0.10 eV (root mean square; 12% of their mean), and most where the defect rearranges the film widely. Nine more had saddles whose filled level lay over r²SCAN's conduction edge or within 0.3 eV of it, and at least four of those ionised. Even with their electrons kept at the defect, the nine fell by 25% on average (17% in HSE06 at those structures), and two by over 75%. At the same structures, 31 r²SCAN barriers differed in VASP by 0.05 eV (root mean square; 6%). Against the RPA at the same structures, 36 barriers of defects with H were on average 12% lower in r²SCAN, and 7 to 8% in HSE06 and DD-PBE0, while HISS's scattered by 12%. For 24 of bare vacancies, the root mean square difference was 5% in HSE06 and DD-PBE0, 10% in r²SCAN and 14% in HISS.", "lab_check": "We found no measured barrier or rate that is known to be this defect's, so these values are unchecked. Models of films' anneals and transistors' drift that were built on like calculations have missed their tests against measurements.", "cell": {"atoms": "In42 Ga14 Zn14 O98", "side_Å": 12.91, "film's_density_g/cm³": 6.27}, "site": "cell 7, site 113 (In2Ga), an O that was chosen at random, apart from its cell's others", "charges": [{"charge": "+1", "start": {"vacant_O_site_in_the_perfect_film": {"its_metals_(and_how_many_O_each_has)": "Ga at 1.83 Å (4 O), In at 2.07 Å (5 O), In at 2.20 Å (6 O)", "Bader_charge_e": -1.27, "electron's_potential_energy_over_the_mean_at_O_eV": 0.08}, "hydrogen_is": "H on metal", "hydrogen": [{"nearest_O_Å": 2.558, "its_metals": "Ga at 1.66 Å (4 O), In at 1.99 Å (4 O)", "Bader_charge_e": -0.44}]}, "search": "36 relaxations at neighbouring places, 25 NEBs and 32 saddles", "hops": [{"hop": "from H on metal to a hydroxyl", "saddles_on_the_way": 1, "H_moves_Å": [2.03], "film's_change": {"furthest_move": "In by 0.79 Å", "move_over_0.5_Å": "1 In and 1 Ga", "bonds_broken": "2 In–O and 1 Ga–O", "bonds_made": "1 In–O"}, "saddle": {"its_unstable_mode_moves_most": "H", "hydrogen": [{"nearest_O_Å": 1.497, "its_metals": "Ga at 2.04 Å (4 O), In at 2.17 Å (4 O)", "Bader_charge_e": -0.06}], "atoms_within_3.5_Å_of_the_moving_H_xyz": "H 0.00 0.00 0.00; O -0.76 -1.26 -0.29; Ga 1.88 0.28 -0.73; In -0.09 2.16 0.17; Ga -0.45 -1.17 -2.13; O 2.17 -1.61 0.26; O 1.44 -0.87 -2.19; O 0.15 -1.66 2.46; O 1.49 2.21 -1.48; In 0.53 -2.91 0.73; O -1.18 0.34 -2.82; O -1.88 2.38 1.15; Ga -2.49 -2.29 -0.03; Zn -1.67 -1.17 2.73; In 1.47 -0.23 3.17", "imaginary_wavenumber_cm⁻¹": 1251}, "end": {"hydrogen_is": "a hydroxyl", "hydrogen": [{"nearest_O_Å": 0.969, "next_O_Å": 2.69, "between_those_O_Å": 2.94, "nearest_O's_metals": "Ga at 1.92 Å (4 O), Ga at 2.05 Å (5 O), In at 2.51 Å (6 O)", "Bader_charge_e": 0.56}], "trapped_electrons": {"of_the_highest_filled_level": "In with 3 O has 18% (and gains 0.76 e), Ga with 3 O has 12% (and gains 0.41 e)", "closest_of_those_metals": "In–Ga at 2.74 Å, against 3.04 in the perfect film"}}, "end_over_the_start_eV": {"r²SCAN": -0.4, "HSE06": -0.57, "DD-PBE0": -0.57, "HISS": -0.62, "HSE06, relaxed": -0.58}, "barrier_eV": {"r²SCAN": 0.87, "HSE06": 0.94, "DD-PBE0": 0.96, "HISS": 1.18, "HSE06, relaxed": 0.95}, "barrier's_range_across_methods": {"eV": 0.3, "percent_of_their_mean": 31}, "zero-point_change_eV": -0.1, "rates": {"100 °C": {"prefactor_THz": 610.0, "log10_of_the_rate_per_second": {"r²SCAN": 3.0, "HSE06": 2.1, "DD-PBE0": 1.8, "HISS": -1.1, "HSE06, relaxed": 2.0}, "range_in_decades": 4.1, "H's_rate_over_D's": 4.2}, "250 °C": {"prefactor_THz": 170.0, "log10_of_the_rate_per_second": {"r²SCAN": 5.8, "HSE06": 5.2, "DD-PBE0": 5.0, "HISS": 2.9, "HSE06, relaxed": 5.1}, "range_in_decades": 2.9, "H's_rate_over_D's": 2.3}, "400 °C": {"prefactor_THz": 110.0, "log10_of_the_rate_per_second": {"r²SCAN": 7.5, "HSE06": 7.0, "DD-PBE0": 6.9, "HISS": 5.2, "HSE06, relaxed": 6.9}, "range_in_decades": 2.3, "H's_rate_over_D's": 1.9}}}, {"hop": "from H on metal to a hydroxyl", "saddles_on_the_way": 1, "H_moves_Å": [2.23], "film's_change": {"furthest_move": "O by 0.89 Å", "move_over_0.5_Å": "4 O, 1 In and 1 Ga", "bonds_broken": "6 In–O, 3 Ga–O and 2 Zn–O", "bonds_made": "5 In–O and 1 Zn–O"}, "saddle": {"its_unstable_mode_moves_most": "H", "hydrogen": [{"nearest_O_Å": 1.471, "its_metals": "Ga at 1.84 Å (3 O), In at 2.13 Å (3 O)", "Bader_charge_e": -0.08}], "atoms_within_3.5_Å_of_the_moving_H_xyz": "H 0.00 0.00 0.00; O 0.69 -1.25 0.34; Ga 0.78 0.52 -1.58; In -1.17 1.77 0.20; In 0.28 -0.50 2.50; O -2.08 -1.50 -0.81; O 2.51 0.53 -1.02; O 0.31 -0.98 -2.63; O -0.56 1.59 2.36; O -1.24 -1.89 2.04; In -0.76 -2.96 0.22; O 2.12 0.90 2.14; O 0.34 2.21 -2.22; Ga -1.62 -1.27 -2.57; In 2.66 -1.75 0.87", "imaginary_wavenumber_cm⁻¹": 1230}, "end": {"hydrogen_is": "a hydroxyl", "hydrogen": [{"nearest_O_Å": 0.981, "next_O_Å": 1.84, "between_those_O_Å": 2.75, "nearest_O's_metals": "In at 2.14 Å (5 O), In at 2.21 Å (6 O), In at 2.34 Å (6 O)", "Bader_charge_e": 0.59}], "trapped_electrons": {"of_the_highest_filled_level": "In with 3 O has 20% (and gains 0.73 e), Ga with 3 O has 13% (and gains 0.46 e)", "closest_of_those_metals": "In–Ga at 2.65 Å, against 3.04 in the perfect film"}}, "end_over_the_start_eV": {"r²SCAN": -0.33, "HSE06": -0.55, "DD-PBE0": -0.56, "HISS": -0.76, "HSE06, relaxed": -0.54}, "barrier_eV": {"r²SCAN": 1.14, "HSE06": 1.15, "DD-PBE0": 1.17, "HISS": 1.31, "HSE06, relaxed": 1.16}, "barrier's_range_across_methods": {"eV": 0.16, "percent_of_their_mean": 14}, "zero-point_change_eV": -0.06, "rates": {"100 °C": {"prefactor_THz": 260.0, "log10_of_the_rate_per_second": {"r²SCAN": -1.0, "HSE06": -1.2, "DD-PBE0": -1.4, "HISS": -3.2, "HSE06, relaxed": -1.3}, "range_in_decades": 2.2, "H's_rate_over_D's": 3.8}, "250 °C": {"prefactor_THz": 98.0, "log10_of_the_rate_per_second": {"r²SCAN": 3.0, "HSE06": 2.9, "DD-PBE0": 2.7, "HISS": 1.4, "HSE06, relaxed": 2.8}, "range_in_decades": 1.6, "H's_rate_over_D's": 2.2}, "400 °C": {"prefactor_THz": 69.0, "log10_of_the_rate_per_second": {"r²SCAN": 5.3, "HSE06": 5.2, "DD-PBE0": 5.1, "HISS": 4.1, "HSE06, relaxed": 5.1}, "range_in_decades": 1.2, "H's_rate_over_D's": 1.8}}}, {"hop": "from H on metal to a hydroxyl", "saddles_on_the_way": 1, "H_moves_Å": [3.26], "film's_change": {"furthest_move": "In by 0.88 Å", "move_over_0.5_Å": "1 In and 2 O", "bonds_broken": "3 In–O", "bonds_made": "2 In–O"}, "saddle": {"its_unstable_mode_moves_most": "H", "hydrogen": [{"nearest_O_Å": 1.517, "its_metals": "In at 1.81 Å (3 O), Ga at 1.88 Å (4 O)", "Bader_charge_e": -0.11}], "atoms_within_3.5_Å_of_the_moving_H_xyz": "H 0.00 0.00 0.00; O 1.00 0.51 -1.02; In -0.85 0.44 1.53; Ga 1.35 -1.30 -0.11; O 0.49 2.24 1.68; O -1.99 1.93 -0.77; In 1.86 2.36 -0.14; O 0.83 -2.55 -1.44; O -1.80 -1.28 -2.20; Zn 0.68 0.91 -2.90; O 1.25 -2.63 1.37; O 3.12 -0.97 0.23; Ga -1.12 -2.76 -1.41; O -1.57 -2.96 0.35; O -2.71 0.93 1.98", "imaginary_wavenumber_cm⁻¹": 941}, "end": {"hydrogen_is": "a hydroxyl", "hydrogen": [{"nearest_O_Å": 0.998, "next_O_Å": 1.67, "between_those_O_Å": 2.66, "nearest_O's_metals": "Zn at 1.94 Å (4 O), In at 2.13 Å (6 O)", "Bader_charge_e": 0.61}], "trapped_electrons": {"in_a_bond_whose_level_is_mixed_with_r²SCAN's_highest_valence_state,_or_lies_under_it": "In with 3 O (and gains 0.66 e), Ga with 3 O (and gains 0.50 e)", "closest_of_those_metals": "In–Ga at 2.69 Å, against 3.04 in the perfect film"}}, "end_over_the_start_eV": {"r²SCAN": -0.96, "HSE06": -1.09, "DD-PBE0": -1.09, "HISS": -1.08, "HSE06, relaxed": -1.07}, "barrier_eV": {"r²SCAN": 1.17, "HSE06": 1.16, "DD-PBE0": 1.18, "HISS": 1.29, "HSE06, relaxed": 1.17}, "barrier's_range_across_methods": {"eV": 0.13, "percent_of_their_mean": 11}, "zero-point_change_eV": -0.05, "rates": {"100 °C": {"prefactor_THz": 120.0, "log10_of_the_rate_per_second": {"r²SCAN": -1.8, "HSE06": -1.6, "DD-PBE0": -1.8, "HISS": -3.4, "HSE06, relaxed": -1.8}, "range_in_decades": 1.7, "H's_rate_over_D's": 2.5}, "250 °C": {"prefactor_THz": 70.0, "log10_of_the_rate_per_second": {"r²SCAN": 2.5, "HSE06": 2.6, "DD-PBE0": 2.5, "HISS": 1.4, "HSE06, relaxed": 2.5}, "range_in_decades": 1.2, "H's_rate_over_D's": 1.9}, "400 °C": {"prefactor_THz": 57.0, "log10_of_the_rate_per_second": {"r²SCAN": 5.0, "HSE06": 5.1, "DD-PBE0": 4.9, "HISS": 4.1, "HSE06, relaxed": 5.0}, "range_in_decades": 1.0, "H's_rate_over_D's": 1.7}}}]}], "note_on_the_runs": "A run of rough relaxations has up to four, with the time of all and the steps of the longest.", "run_times": ["rough r²SCAN relaxations of a search, in our DFT code, 9 runs (168 atoms): 335 to 753 s each on 8 vCPUs (AMD EPYC, Intel Xeon).", "rough r²SCAN bands, with their saddles and descents, in our DFT code, 25 runs (168 atoms): 517 to 2,940 s each on 8 vCPUs (AMD EPYC).", "r²SCAN saddle search and single point, in our DFT code, 3 runs (168 atoms): 342 to 350 s each on 8 vCPUs (AMD EPYC).", "single points in HSE06, DD-PBE0, HISS, with the search for lower states, in our DFT code, 6 runs (168 atoms): 42 to 64 s each on one H200.", "HSE06 saddle search and single point, in our DFT code, 3 runs (168 atoms): 31 to 36 s each on one H200.", "r²SCAN relaxation and single point, in our DFT code, 3 runs (168 atoms): 256 to 258 s each on 8 vCPUs (AMD EPYC).", "HSE06 relaxation and single point, in our DFT code, 3 runs (168 atoms): 23 to 37 s each on one H200.", "the whole cell's rough r²SCAN force constants, by finite differences, in our DFT code, 4 runs (168 atoms): 174 to 220 s each on one H200."]}